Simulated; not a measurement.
{"formula": "HfNi15Si4", "space_group": "P4/mmm", "property": "Bader charges", "method": {"name": "r²SCAN, with Bader's analysis of the density", "program": "our DFT code", "known_error": "In our tests on over 100 crystals, our DFT code's and VASP's mean charges of an element differed by 0.01 e in the median, and by about 0.3 e at most, in perchlorates, where our DFT code's match a calculation with all the electrons."}, "notes": ["Sites are numbered by element in the order of the structure's list, and are given only where an element's atoms differ by 0.05 e or more.", "A Bader charge is not an oxidation state: in a salt it's usually smaller, and in an alloy it also counts how the atoms share the space.", "Our own script averages the atoms' charges, and gives any maximum of the density on a bond between two like atoms of a non-metal or metalloid to those atoms.", "Electrons between the atoms, as in an electride, count as an atom's unless the density has a maximum there.", "The values leave out spin–orbit coupling."], "structure": {"cell": {"a": 3.527, "c": 17.418}, "sites": [["Hf", "1a", 0, 0, 0], ["Ni", "1c", 0.5, 0.5, 0], ["Ni", "2e", 0, 0.5, 0.5], ["Ni", "2h", 0.5, 0.5, 0.208], ["Ni", "2h", 0.5, 0.5, 0.4024], ["Ni", "4i", 0, 0.5, 0.1111], ["Ni", "4i", 0, 0.5, 0.3048], ["Si", "2g", 0, 0, 0.2073], ["Si", "2g", 0, 0, 0.4026]], "relaxed_in": "r²SCAN", "starting_structure": "a guess, made by putting other elements into a known structure and scaling its cell"}, "values": {"mean_charges_e": {"Hf": 1.57, "Ni": -0.22, "Si": 0.43}, "charges_of_unlike_sites_e": {"Ni1": -0.58, "Ni2": -0.16, "Ni3": -0.12, "Ni4": -0.11, "Ni5": -0.32, "Ni6": -0.16}, "mean_basin_volumes_Å3": {"Hf": 11.5, "Ni": 10.8, "Si": 10.9}}, "ground_state": {"method": "r²SCAN", "program": "our DFT code", "energy_above_hull_meV_per_atom": 19, "magnetic_order": "none"}, "run_times": {"this_property": ["Our DFT code, r²SCAN single point with Bader charges (20 atoms, 1,014 k-points, spin-polarised): 6.6 min on 16 vCPUs (Intel Xeon)."]}}